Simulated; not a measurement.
{"series": "Thermal ALD from TiCl4 and SiHCl3 and then H2", "what_changes": "the film or its face", "about": "These values are gathered from the members' own records, and the series may have further members that aren't given here. A pair of members is compared in the methods that have both. The methods disagree on it if two put it in opposite orders, each by more than any stated margin, and it's otherwise too close to tell if one is within that margin. Signs are counted likewise. A percentage is null where the mean size is within the margin. Agreement between methods doesn't show that they're right.", "quantities": [{"quantity": "the width of the film's window of self-limited growth up to 400 °C, in K (25 for each temperature in it)", "methods_and_checks": ["Our own mean-field simulations of thermal ALD on one face of the film, every 25 °C from 50 to 650 °C, with rate constants from plane-wave DFT: rev-vdW-DF2's structures and vibrations, and each functional's single points. Doses are 10 Pa of the precursor for 2 s and 100 Pa of each co-reactant for 10 s. optB88-vdW is close kin to rev-vdW-DF2, and RPBE has no dispersion, which can give a molecule a false barrier to landing. The model has only the film's own surface and buries free carbon only where a quantity says so, so it can miss the decomposition that ends a real window. It assumes that by-products never return, so that an uphill cycle can run, that a dose of Si or B limits itself, and that just one layer of a compound film can react in a cycle, and mixes freely. It also assumes that H and a co-reactant's own species don't crowd the precursor's, though in DFT's layers they do. Many windows rest on that, so a note gives rev-vdW-DF2's value with shared crowding where it differs. Each cycle has its own list of steps, whose choice can change a carbon-bearing precursor's growth hundreds of times, and decide whether there is any. A full layer can jam, since a step's products need their whole size in it, which can give a false lack of growth. Growth can be very sensitive to those sizes: making one residue 7% smaller cut one cycle's a hundredfold, and giving fragments that differ only in H their own sizes, in place of one, moved some onsets by over 200 K, in several functionals alike. Growth counts as the film's where it's near its composition, the precursor doesn't go on depositing with its residues, and no one foreign solid stays favoured, with over one atom a nm² of its foreign elements on the face, through all the doses (in unlimited growth, the precursor's) of the last cycle, or of most of the last ones where they swing. One usually is after some dose, so a real film may be impure. Growth doesn't count as self-limited where a longer dose of the precursor, or of a co-reactant with Al or Zn, was found to raise the deposit steeply, to several layers. All four functionals put every checked deposition from a halide, a carbonyl or RuO4 too far uphill, by about half of its enthalpy's mean size, so a lack of growth, or etching, may be false even where they agree. This model missed our pass mark against published processes (70% of each outcome right, and temperatures within 50 K, better than guessing their median and 75% in order). So did an earlier version, whose cases guided its changes. It ran at its own doses, on flat faces, and is fitted to no case, but wasn't built blind to any. Growth counted, self-limited or not, at any temperature that the paper tried, unless one foreign solid stayed favoured. The figures are rev-vdW-DF2's. Its new cases are too few for a pass. Of 6 processes that grew the metal, it grew it in 3, but all of those are just old cases with one more dose. In 6 that grew an oxide or a nitride, it grew no metal, but nothing else either. For 7 precursors, its temperatures of decomposition were a mean 219 K from the published ones (42% of the absolute temperature; +162 K with its sign), or 120 K (23%; +40 K) if their carbon can become graphite, against 85 K for guessing their median. Many of the published ones are only upper bounds, and one is disputed. On the old cases, which are no test of the changes, it grew the metal in 19 of the 24 that did (RPBE in 4, and rev-vdW-DF2 in 2 if every adsorbate crowds every other), and wrongly in 3 of the 11 that didn't. It was off by 78 K (16%; +58 K) in 18 lowest reported temperatures of growth, against 47 K for guessing, and by 267 K (50%; +255 K) in 8 of decomposition, or 126 K (24%; +37 K) with graphite, against 86 K. Temperatures outside 50 to 650 °C count as those ends, and without graphite 9 of the 15 precursors didn't decompose below 650 °C. Most of the processes that grew the metal burn the ligands of Ru, Rh or Ir, and none confirms the model's growth from a chloride, or of a silicide or an aluminide. The model also missed our pass mark on published processes for Co, Cu, Ni, Pt, W and four nitrides, with no silicide or aluminide among them. They were listed beforehand, but the model was then changed after runs on closely related cycles, and a few weren't calculated. In rev-vdW-DF2 it grew the metal in 13 of 15 that did (7 if every adsorbate crowds every other, and 4 in RPBE), though two of those were only a Cu precursor's own decomposition. The count stayed at 13 until more of nitrogen's steps were added, which made it 14, but that came after these results had been seen, so the gain is no test. It grew the metal in just 2 of 12 more that had been set aside as poorer tests. It grew a conducting nitride in 2 of 10 that did, and only from 450 °C. Of 28 that gave an oxide, another nitride or nothing, it wrongly grew the conductor in 11 (4 with that crowding), and nothing in 14. With O₂ or O₃ as the only co-reactant, all 12 processes of Co, Cu, Ni and W really gave oxides, but it gave the metal in 7. It was off by a mean 122 K (23% of the absolute temperature; +89 K with its sign) in 11 lowest reported temperatures of growth, most of all on the nitrides, against 79 K for guessing their median. In 11 temperatures of decomposition, many only bounds and none on Cu or Ni, it was off by 264 K (51%; +264 K), or 135 K (26%; +84 K) with graphite, against 66 K. Those figures count as 650 °C the 2 that didn't grow below that, and the 7 that didn't decompose (1 with graphite)."], "members": [{"member": "C49-TiSi₂(021)", "note": "Near or below the simulated amounts of Cl* and SiCl*, DFT's layers rebuild the face or react, so their saturation is unsure, and a real face may go on reacting.", "rev-vdW-DF2": 0.0, "r²SCAN+rVV10": 0.0, "optB88-vdW": 0.0, "RPBE": 0.0}, {"member": "C54-TiSi₂(111)", "note": "In optB88-vdW the equations couldn't be integrated at some temperatures up to 400 °C, which count as giving no growth. In rev-vdW-DF2 at 50 to 125 and 250 to 400 °C a dose converts or removes nearly all of the main solid in the one layer within reach, so with a deeper reach it might go on. Near or below the simulated amounts of Cl* and Si*, DFT's layers rebuild the face or react, so their saturation is unsure, and a real face may go on reacting.", "rev-vdW-DF2": 0.0, "r²SCAN+rVV10": 0.0, "optB88-vdW": 0.0, "RPBE": 0.0}, {"member": "C54-TiSi₂(131)", "note": "TiCl3 leaves as fast as its vapour pressure in the model allows at 200 °C in r²SCAN+rVV10. That rate is an upper bound, and the pressure can be several powers of ten off, so any etching, onset or end of growth there is unsure.", "rev-vdW-DF2": 0.0, "r²SCAN+rVV10": 0.0, "optB88-vdW": 0.0, "RPBE": 0.0}, {"member": "TiSi(210)", "note": "Up to 400 °C the film is etched as TiCl3 in only some functionals (350 to 400 °C in RPBE), so that may be their error. In rev-vdW-DF2 at 250 to 400 °C a dose converts or removes nearly all of the main solid in the one layer within reach, so with a deeper reach it might go on.", "rev-vdW-DF2": 0.0, "r²SCAN+rVV10": 0.0, "optB88-vdW": 0.0, "RPBE": 0.0}, {"member": "Ti₅Si₃(0001)", "note": "In rev-vdW-DF2 at 275 to 400 °C a dose converts or removes nearly all of the main solid in the one layer within reach, so with a deeper reach it might go on.", "rev-vdW-DF2": 0.0, "r²SCAN+rVV10": 0.0, "optB88-vdW": 0.0, "RPBE": 0.0}], "agreement": {"margin": 25.0, "all methods but RPBE": {"on_each_member's_sign": {"agree": 0, "disagree": 0, "too_close_to_tell": 5}, "on_each_pair's_order": {"agree": 0, "disagree": 0, "too_close_to_tell": 10}}, "all methods": {"on_each_member's_sign": {"agree": 0, "disagree": 0, "too_close_to_tell": 5}, "on_each_pair's_order": {"agree": 0, "disagree": 0, "too_close_to_tell": 10}}, "r²SCAN+rVV10 against rev-vdW-DF2": {"on_each_member's_sign": {"agree": 0, "disagree": 0, "too_close_to_tell": 5}, "on_each_pair's_order": {"agree": 0, "disagree": 0, "too_close_to_tell": 10}, "mean_difference": 0.0, "mean_absolute_difference_as_percent_of_the_mean_size": null, "mean_absolute_difference_in_changes_between_members_as_percent_of_their_mean_size": null}, "optB88-vdW against rev-vdW-DF2": {"on_each_member's_sign": {"agree": 0, "disagree": 0, "too_close_to_tell": 5}, "on_each_pair's_order": {"agree": 0, "disagree": 0, "too_close_to_tell": 10}, "mean_difference": 0.0, "mean_absolute_difference_as_percent_of_the_mean_size": null, "mean_absolute_difference_in_changes_between_members_as_percent_of_their_mean_size": null}, "RPBE against rev-vdW-DF2": {"on_each_member's_sign": {"agree": 0, "disagree": 0, "too_close_to_tell": 5}, "on_each_pair's_order": {"agree": 0, "disagree": 0, "too_close_to_tell": 10}, "mean_difference": 0.0, "mean_absolute_difference_as_percent_of_the_mean_size": null, "mean_absolute_difference_in_changes_between_members_as_percent_of_their_mean_size": null}}}]}